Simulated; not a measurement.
{"formula": "KEu(NH2)3", "space_group": "P2_1/c", "property": "Bader charges", "method": {"name": "r²SCAN, with Bader's analysis of the density", "program": "our DFT code", "known_error": "In our tests on over 100 crystals, our DFT code's and VASP's mean charges of an element differed by 0.01 e in the median, and by about 0.3 e at most, in perchlorates, where our DFT code's match a calculation with all the electrons."}, "notes": ["A Bader charge is not an oxidation state: in a salt it's usually smaller, and in an alloy it also counts how the atoms share the space.", "Our own script averages the atoms' charges, and gives any maximum of the density on a bond between two like atoms of a non-metal or metalloid to those atoms.", "Electrons between the atoms, as in an electride, count as an atom's unless the density has a maximum there.", "The remaining notes are on the crystal's structure and ground state.", "r²SCAN can make the volume of a compound of divalent Eu 5% too small.", "r²SCAN can choose the wrong magnetic order in a metal."], "caution": "The crystal's structure or ground state is in some doubt; see the notes after the results.", "values": {"mean_charges_e": {"K": 0.82, "Eu": 1.61, "N": -1.39, "H": 0.29}, "mean_basin_volumes_Å3": {"K": 21.5, "Eu": 19.6, "N": 19.2, "H": 5.7}}, "structure": {"cell": {"a": 6.927, "b": 11.609, "c": 7.013, "beta": 109.49}, "sites": [["K", "4e", 0.2387, 0.0853, 0.1037], ["Eu", "4e", 0.357, 0.7378, 0.5909], ["N", "4e", 0.1183, 0.6503, 0.7623], ["N", "4e", 0.3094, 0.5859, 0.3153], ["N", "4e", 0.3718, 0.178, 0.5461], ["H", "4e", 0.0112, 0.1992, 0.7637], ["H", "4e", 0.0893, 0.5816, 0.8401], ["H", "4e", 0.1563, 0.5841, 0.2316], ["H", "4e", 0.2224, 0.1704, 0.5386], ["H", "4e", 0.354, 0.5059, 0.2855], ["H", "4e", 0.4163, 0.0933, 0.5548]], "relaxed_in": "r²SCAN", "starting_structure": "a guess, made by putting other elements into another crystal's structure, and relaxing or resizing it with learned potentials"}, "ground_state": {"method": "r²SCAN", "program": "our DFT code", "energy_above_hull_meV_per_atom": 0, "magnetic_order": "ferromagnetic", "kind_of_order_is_decided_in_this_method": false}, "notes_on_the_results": {"notes": ["The remaining notes are on the crystal's structure and ground state.", "The crystal's relaxation began in space group P2_1 with 44 atoms in the primitive cell, and ended within 0.03 Å of the higher symmetry of space group P2_1/c.", "The magnetic order is undecided, since the lowest states are too close to rank with confidence.", "r²SCAN puts europium's filled 4f states too high, which often closes a gap, and then makes its magnetic order unreliable. In that functional the crystal's electrons nearly fill whole bands, so the real one may well be a semiconductor."]}, "run_times": {"this_property": ["Our DFT code, r²SCAN single point with Bader charges (44 atoms, 180 k-points, spin-polarised): 2.2 min on 16 vCPUs (Intel Xeon)."]}}